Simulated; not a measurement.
{"material": "I4₁md NbAs(101) on F-43m CdSe(110)", "family": "metals on semiconductors and insulators", "design": {"substrate": "CdSe F-43m", "film": "NbAs", "fit": 1}, "method": "One abrupt interface between two stoichiometric slabs in vacuum, at 0 K, with the film strained to the substrate. Indices are on the axes of each space group's standard setting. Each crystal was relaxed beforehand in r²SCAN+rVV10 in VASP. The learned potential PET-MAD ranked its faces and endings, and with D3 chose the arrangement, and but for magnetic metals and some other magnets set the film's thinning and inner displacements and each slab's far face, which DFT holds as they are. r²SCAN+rVV10 in our DFT code (PAW, 480 eV, dipole correction) relaxed up to 6 Å on each side of the interface, and the same atoms of each slab alone, for up to three pairs of endings. The values are those of the pair with the highest work of separation less the cost of its two cuts, which is the potential's less what the bare slabs gain in DFT. Band edges are those of the unstrained bulk crystals in HSE06, plus any spin–orbit shift from r²SCAN in VASP, lined up by the atoms' potentials in each slab's middle, and followed to the interface along any field there.", "check_against_measurements": {"summary": "The barriers were compared with published measurements on 249 pairs, whatever face was measured and with a pair's two barriers related by its measured gap, and were 0.45 eV off for electrons and 0.53 for holes (root mean square), with the largest misses on wide gaps. Their differences between two substrates under one metal beat predicting none, though for electrons only narrowly without the gaps of over 5 eV, but those between two metals on one substrate didn't: they were 0.44 eV off against 0.38, though 70% of those measured at 0.2 eV or more had the right sign. The works were compared with those of 62 pairs, mostly from liquid drops on ceramics or glass and then raised by 28% (the median by which the solid metals' calculated surface energies exceed their liquids' measured surface tensions), and were 0.76 J/m² too high on average, most of all on nitrides, SiC and diamond, and their differences were worse than predicting none (1.04 against 0.54 J/m²). The dipole is unchecked. Where two metals' barriers were calculated to differ by 0.65 eV or more, the measured difference was typically a third of that, so a ranking of metals is the calculation's, and may not hold in real contacts. The 25 electron barriers that were calculated at 0.6 eV or less, with 1.5 eV or more for holes, were 0.5 eV too low on average. About a fifth of the library was added after this comparison: most of its magnets, ordered alloys and semimetals, every crystal of over 24 atoms, and those with Pr, Nd or a noble gas. Eleven electron barriers with those metals, seven of them Cr's, were then 0.77 eV off, or 0.43 without Cr on BN, which was 2.2 eV too low. Three more were stopped unfinished.", "properties": {"electron barrier": {"bar": "missed, with an error in a change of substrate of 0.63 eV, against a bar of 0.40 and 1.31 for predicting no change", "least_change_taken_as_resolved": "0.65 eV"}, "hole barrier": {"bar": "missed, with an error in a change of substrate of 0.80 eV, against a bar of 0.40 and 1.71 for predicting no change", "least_change_taken_as_resolved": "0.8 eV"}}, "failed": {"a barrier's change between two metals on one substrate": "an error of 0.44 eV, against a bar of 0.40 and 0.38 for predicting no change", "work of separation": "an error in a change of 1.04 J/m², against a bar of 0.45 and 0.54 for predicting no change"}}, "warnings": ["Nothing tests whether the two crystals would react, or whether this interface could be grown. Other faces, endings or oxygen contents can give very different values."], "caution": "Some of these results are doubtful; see the notes after them.", "substrate": {"formula": "CdSe", "space_group": "F-43m", "lattice_lengths_A": [6.111, 6.111, 6.111], "face": "(110)", "cells_in_the_ending": 1, "outer_planes_before_relaxing": "CdSe, CdSe at 2.2 Å", "hse06_gap_eV": 1.39, "r2scan_rvv10_gap_without_spin_orbit_coupling_eV": 1.01, "spin_orbit_coupling_included": true, "bare_ionisation_energy_eV": 6.18, "bare_electron_affinity_eV": 4.79}, "film": {"formula": "NbAs", "space_group": "I4_1md", "lattice_lengths_A": [3.454, 3.454, 11.718], "face": "(101)", "cells_in_the_ending": 1, "outer_planes_before_relaxing": "As, Nb at 0.6 Å, Nb at 1.4 Å, As at 2.5 Å", "note": "The lattice lengths are the unstrained crystal's, and the bare levels the strained film's.", "bare_work_function_eV": 4.47}, "fit": "5 cells of NbAs(101) on 4 of CdSe(110), with [15-1] along [1-1-1], in 105.6 Å² and 168 atoms; the film is strained by +0.1% and +0.0% in the plane and +0.1% along its normal", "values": {"electron_barrier_eV": -0.14, "hole_barrier_eV": 1.53, "work_of_separation_J_per_m2": 1.54, "shortest_distance_across_A": 2.62, "interface_dipole_eV": -0.18}, "standard_errors": {"electron_barrier_eV": 0.2, "hole_barrier_eV": 0.2, "interface_dipole_eV": 0.2}, "definitions": {"electron_barrier_eV": "The substrate's conduction edge less the Fermi level.", "hole_barrier_eV": "The Fermi level less the substrate's valence edge.", "work_of_separation_J_per_m2": "The energy to part the interface into two relaxed slabs, with the film still strained.", "shortest_distance_across_A": "The shortest distance between an atom of the substrate and one of the film.", "interface_dipole_eV": "How far joining raises the film's levels against the substrate's, from where a common vacuum level puts them.", "standard_errors": "Rough allowances for tied endings, a field in a slab, charge in r²SCAN's bands or a semimetal's gap on the k-mesh. They aren't statistical, and leave out the method's own error."}, "search": ["the learned potential PET-MAD, with D3's dispersion, relaxed 32 placings of 2 pairs of endings, and has a work of separation of 1.80 J/m² for this one", "CdSe ends, before relaxing and in one cell of its face, in CdSe, CdSe at 2.2 Å", "NbAs ends, before relaxing and in one cell of its face, in As, Nb at 0.6 Å, Nb at 1.4 Å, As at 2.5 Å"], "other_endings": ["in the same DFT with NbAs ending in As, As at 0.8 Å, Nb at 1.4 Å, Nb at 2.2 Å, which ranks 1.09 J/m² behind: electron barrier 0.25 eV, hole barrier 1.14 eV, dipole +0.33 eV and work of separation 0.63 J/m² (its joined cell's furthest atom, of Cd, moved 0.38 Å; less sure, for charge in r²SCAN's own bands)"], "bonding": "shortest distance across 2.62 Å (Nb–Se, the film's atom first); contacts within 1.17 times their covalent radii and 0.7 Å of both atoms' shortest: Nb–Se 11.4 per nm² at 2.62–2.71 Å, As–Cd 5.7 per nm² at 2.68–2.93 Å, Nb–Cd 5.7 per nm² at 2.85–3.06 Å", "structure": {"cell_A": [[8.642, 6.111, 0.0], [-8.642, 6.111, 0.0], [0.0, 0.0, 50.4]], "symbols": "Cd Se Cd Se Cd Se Cd Se Cd Se Cd Se Cd Se Cd Se Cd Se Cd Se Cd Se Cd Se Cd Se Cd Se Cd Se Cd Se Cd Se Cd Se Cd Se Cd Se Cd Se Cd Se Cd Se Cd Se Cd Se Cd Se Cd Se Cd Se Cd Se Cd Se Cd Se Cd Se Cd Se Cd Se Cd Se Cd Se Cd Se Cd Se Cd Se Cd Se Cd Se Cd Se Cd Se Cd Se As Nb Nb As As Nb Nb As As Nb Nb As As Nb Nb As As Nb Nb As As Nb Nb As As Nb Nb As As Nb Nb As As Nb Nb As As Nb Nb As As Nb Nb As As Nb Nb As As Nb Nb As As Nb Nb As As Nb Nb As As Nb Nb As As Nb Nb As As Nb Nb As As Nb Nb As As Nb Nb As", "substrate_atoms": 88, "positions_from_the_learned_potential_A": [[-4.32, 6.59, 8.08], [-2.15, 7.8, 7.35], [-2.16, 9.18, 9.57], [4.32, 4.6, 9.74], [-4.32, 6.15, 11.9], [-2.16, 7.68, 11.81], [-2.16, 9.17, 14.0], [4.32, 4.58, 14.0], [-4.32, 6.11, 16.16], [-2.16, 7.64, 16.16], [-2.16, 9.17, 18.32], [4.32, 4.58, 18.32], [-4.32, 6.11, 20.48], [-2.16, 7.64, 20.48], [-2.16, 9.17, 22.64], [4.32, 4.58, 22.64], [-4.3, 6.23, 24.67], [-2.2, 7.78, 24.96], [-2.3, 9.51, 27.04], [4.35, 5.02, 27.24], [-4.62, 6.08, 28.52], [-2.89, 8.65, 29.73], [0.0, 0.48, 8.08], [2.17, 1.69, 7.35], [2.17, 3.07, 9.57], [0.0, 4.6, 9.74], [0.01, 0.04, 11.9], [2.16, 1.57, 11.81], [2.16, 3.06, 14.0], [-0.0, 4.58, 14.0], [0.0, 0.0, 16.16], [-6.48, 7.64, 16.16], [2.16, 3.06, 18.32], [-0.0, 4.58, 18.32], [-0.0, 0.0, 20.48], [2.16, 1.53, 20.48], [2.16, 3.06, 22.64], [0.0, 4.58, 22.64], [0.1, 0.09, 24.71], [2.21, 1.66, 24.99], [2.39, 3.36, 27.07], [0.07, 4.65, 26.7], [0.44, 11.88, 28.59], [2.21, 2.54, 29.72], [0.0, 6.59, 8.08], [2.17, 7.8, 7.35], [2.17, 9.18, 9.57], [0.0, 10.71, 9.74], [0.01, 6.15, 11.9], [2.16, 7.68, 11.81], [2.16, 9.17, 14.0], [0.0, 10.69, 14.0], [0.0, 6.11, 16.16], [2.16, 7.64, 16.16], [2.16, 9.17, 18.32], [0.0, 10.69, 18.32], [-0.0, 6.11, 20.48], [2.16, 7.64, 20.48], [2.16, 9.17, 22.64], [0.0, 10.69, 22.64], [-0.06, 6.29, 24.62], [2.21, 7.57, 24.74], [2.25, 8.72, 27.09], [0.15, 10.4, 26.56], [-1.01, 6.01, 28.57], [0.57, 8.61, 29.78], [4.33, 6.59, 8.08], [-2.15, 1.69, 7.35], [-2.16, 3.07, 9.57], [-4.32, 4.6, 9.74], [4.33, 6.15, 11.9], [-2.16, 1.57, 11.81], [-2.16, 3.06, 14.0], [-4.32, 4.58, 14.0], [4.32, 6.11, 16.16], [6.48, 7.64, 16.16], [-2.16, 3.06, 18.32], [-4.32, 4.58, 18.32], [4.32, 6.11, 20.48], [-2.16, 1.53, 20.48], [-2.16, 3.06, 22.64], [-4.32, 4.58, 22.64], [4.34, 6.01, 24.83], [6.51, 7.59, 24.82], [-1.97, 3.03, 26.91], [-4.27, 4.4, 26.64], [3.9, 8.67, 29.31], [-1.34, 2.49, 29.71], [-1.23, 10.96, 43.05], [-1.21, 0.89, 41.78], [5.7, 4.38, 41.1], [-2.94, 2.44, 40.56], [7.42, 5.73, 39.64], [-1.22, 2.02, 38.58], [5.7, 5.31, 37.74], [-2.94, 3.42, 37.19], [7.42, 6.73, 36.36], [-1.21, 3.0, 35.26], [5.71, 6.29, 34.44], [-1.22, 10.51, 33.87], [-1.19, 1.58, 33.08], [-2.97, 10.07, 31.93], [5.69, 7.22, 31.25], [7.39, 5.36, 30.62], [-6.42, 4.85, 43.05], [-6.4, 7.01, 41.78], [0.51, 10.49, 41.1], [0.51, 2.44, 40.56], [-6.41, 5.73, 39.64], [2.24, 2.02, 38.58], [0.51, 11.42, 37.74], [0.51, 3.42, 37.19], [-6.4, 6.73, 36.36], [2.24, 2.99, 35.25], [-8.12, 6.28, 34.44], [2.24, 10.51, 33.88], [2.24, 1.59, 33.05], [0.52, 10.05, 31.96], [0.5, 1.13, 31.11], [-6.36, 5.32, 30.61], [-2.96, 4.85, 43.05], [-2.94, 7.01, 41.78], [-4.67, 4.38, 41.1], [-4.67, 8.55, 40.56], [-2.95, 5.73, 39.64], [-2.94, 8.13, 38.58], [-4.67, 5.31, 37.74], [3.97, 3.42, 37.19], [-2.95, 6.73, 36.36], [-2.95, 9.11, 35.26], [-4.67, 6.29, 34.43], [-2.94, 4.4, 33.88], [-2.95, 7.7, 33.07], [-4.66, 3.93, 31.98], [-4.66, 7.28, 31.11], [-2.96, 5.32, 30.61], [3.95, 4.85, 43.05], [3.97, 7.01, 41.78], [2.24, 4.38, 41.1], [2.24, 8.55, 40.56], [3.97, 5.73, 39.64], [3.97, 8.13, 38.58], [2.24, 5.31, 37.74], [2.24, 9.54, 37.19], [3.97, 6.73, 36.36], [3.97, 9.12, 35.28], [2.23, 6.28, 34.45], [3.97, 4.41, 33.88], [3.96, 7.7, 33.12], [2.28, 3.96, 31.92], [2.23, 7.2, 31.25], [3.97, 5.44, 30.6], [0.5, 4.85, 43.05], [0.51, 7.01, 41.78], [-1.22, 4.38, 41.1], [-1.22, 8.55, 40.56], [0.51, 5.73, 39.64], [0.51, 8.13, 38.58], [-1.22, 5.31, 37.74], [-1.22, 9.54, 37.19], [0.51, 6.73, 36.36], [0.51, 9.12, 35.27], [-1.22, 6.28, 34.44], [0.51, 4.39, 33.86], [0.49, 7.7, 33.1], [-1.23, 3.92, 31.95], [-1.21, 7.24, 31.16], [0.54, 5.35, 30.68]], "relaxed_positions_A": [[-4.32, 6.59, 8.08], [-2.15, 7.8, 7.35], [-2.16, 9.18, 9.57], [4.32, 4.6, 9.74], [-4.32, 6.15, 11.9], [-2.16, 7.68, 11.81], [-2.16, 9.17, 14.0], [4.32, 4.58, 14.0], [-4.32, 6.11, 16.16], [-2.16, 7.64, 16.16], [-2.16, 9.17, 18.32], [4.32, 4.58, 18.32], [-4.32, 6.11, 20.48], [-2.16, 7.64, 20.48], [-2.16, 9.17, 22.64], [4.32, 4.58, 22.64], [-4.31, 6.26, 24.67], [-2.19, 7.8, 24.94], [-2.28, 9.52, 27.04], [4.37, 5.04, 27.23], [-4.59, 6.18, 28.49], [-2.89, 8.64, 29.73], [0.0, 0.48, 8.08], [2.17, 1.69, 7.35], [2.17, 3.07, 9.57], [0.0, 4.6, 9.74], [0.01, 0.04, 11.9], [2.16, 1.57, 11.81], [2.16, 3.06, 14.0], [0.0, 4.58, 14.0], [0.0, 0.0, 16.16], [-6.48, 7.64, 16.16], [2.16, 3.06, 18.32], [0.0, 4.58, 18.32], [0.0, 0.0, 20.48], [2.16, 1.53, 20.48], [2.16, 3.06, 22.64], [0.0, 4.58, 22.64], [0.09, 0.08, 24.73], [2.2, 1.68, 24.97], [2.39, 3.38, 27.09], [0.04, 4.6, 26.69], [0.43, 11.85, 28.6], [2.19, 2.52, 29.72], [0.0, 6.59, 8.08], [2.17, 7.8, 7.35], [2.17, 9.18, 9.57], [0.0, 10.71, 9.74], [0.01, 6.15, 11.9], [2.16, 7.68, 11.81], [2.16, 9.17, 14.0], [0.0, 10.69, 14.0], [0.0, 6.11, 16.16], [2.16, 7.64, 16.16], [2.16, 9.17, 18.32], [0.0, 10.69, 18.32], [0.0, 6.11, 20.48], [2.16, 7.64, 20.48], [2.16, 9.17, 22.64], [0.0, 10.69, 22.64], [-0.08, 6.27, 24.65], [2.2, 7.55, 24.7], [2.36, 8.67, 27.08], [0.18, 10.39, 26.56], [-1.01, 6.01, 28.56], [0.57, 8.59, 29.82], [4.33, 6.59, 8.08], [-2.15, 1.69, 7.35], [-2.16, 3.07, 9.57], [-4.32, 4.6, 9.74], [4.33, 6.15, 11.9], [-2.16, 1.57, 11.81], [-2.16, 3.06, 14.0], [-4.32, 4.58, 14.0], [4.32, 6.11, 16.16], [6.48, 7.64, 16.16], [-2.16, 3.06, 18.32], [-4.32, 4.58, 18.32], [4.32, 6.11, 20.48], [-2.16, 1.53, 20.48], [-2.16, 3.06, 22.64], [-4.32, 4.58, 22.64], [4.36, 6.02, 24.83], [6.51, 7.61, 24.83], [-2.05, 3.02, 26.97], [-4.26, 4.47, 26.61], [3.9, 8.73, 29.36], [-1.39, 2.47, 29.73], [-1.24, 10.95, 43.1], [-1.22, 0.88, 41.83], [5.69, 4.36, 41.14], [-2.95, 2.42, 40.61], [7.41, 5.71, 39.68], [-1.22, 2.0, 38.63], [5.69, 5.29, 37.79], [-2.95, 3.41, 37.23], [7.42, 6.71, 36.4], [-1.22, 2.98, 35.3], [5.69, 6.27, 34.48], [-1.22, 10.49, 33.91], [-1.2, 1.56, 33.11], [-2.96, 10.04, 31.96], [5.68, 7.18, 31.31], [7.41, 5.33, 30.66], [-6.42, 4.84, 43.1], [-6.41, 6.99, 41.83], [0.5, 10.47, 41.14], [0.51, 2.42, 40.61], [-6.41, 5.71, 39.68], [2.23, 2.0, 38.63], [0.5, 11.4, 37.79], [0.5, 3.41, 37.23], [-6.41, 6.71, 36.4], [2.23, 2.98, 35.28], [-8.13, 6.26, 34.47], [2.23, 10.49, 33.93], [2.24, 1.56, 33.07], [0.53, 10.02, 32.01], [0.47, 1.11, 31.14], [-6.36, 5.31, 30.59], [-2.97, 4.84, 43.1], [-2.95, 6.99, 41.83], [-4.68, 4.36, 41.14], [-4.68, 8.53, 40.61], [-2.96, 5.71, 39.68], [-2.95, 8.11, 38.63], [-4.68, 5.29, 37.79], [3.96, 3.41, 37.23], [-2.95, 6.71, 36.4], [-2.95, 9.09, 35.29], [-4.68, 6.27, 34.47], [-2.95, 4.38, 33.92], [-2.96, 7.68, 33.09], [-4.67, 3.93, 32.02], [-4.67, 7.28, 31.12], [-2.99, 5.3, 30.61], [3.95, 4.84, 43.1], [3.96, 6.99, 41.83], [2.23, 4.36, 41.14], [2.23, 8.53, 40.61], [3.96, 5.71, 39.68], [3.96, 8.11, 38.63], [2.23, 5.29, 37.79], [2.23, 9.52, 37.23], [3.96, 6.71, 36.4], [3.96, 9.09, 35.31], [2.23, 6.27, 34.48], [3.96, 4.39, 33.9], [3.95, 7.7, 33.13], [2.25, 3.93, 31.96], [2.22, 7.18, 31.29], [3.96, 5.42, 30.63], [0.49, 4.84, 43.1], [0.51, 6.99, 41.83], [-1.22, 4.36, 41.14], [-1.22, 8.53, 40.61], [0.5, 5.71, 39.68], [0.51, 8.11, 38.63], [-1.22, 5.29, 37.79], [-1.22, 9.52, 37.23], [0.5, 6.71, 36.4], [0.5, 9.09, 35.31], [-1.23, 6.26, 34.48], [0.5, 4.38, 33.9], [0.48, 7.67, 33.13], [-1.25, 3.9, 32.0], [-1.22, 7.22, 31.19], [0.5, 5.32, 30.7]], "largest_force_eV_per_A": 0.025}, "notes_on_the_results": {"known_limit": "The crystals have begun to react or mix, which the values include, where atoms have lost at least half of their shortest bonds to their own crystal and are bonded to the other: 1 Cd of CdSe (from Se to As). Against measurements of liquid metals on crystals with a gap, this method's works of separation did worse than predicting no change. They are those of ideal, clean faces, and can be many times the measured ones, above all on diamond, SiC and nitrides. Our DFT code often warns that a k-mesh, which is shifted off Γ, lacks the crystal's symmetry. For 107 bulk crystals with that warning, the HSE06 gaps were within 0.1 eV of VASP's. Its effect on the slabs is untested.", "warnings": ["The Fermi level has reached r²SCAN's own conduction band, whose carriers hold it back, so the barriers are less sure. The edges are read just behind the relaxed atoms.", "A negative barrier's size isn't reliable, since the edges were corrected after the charge had settled, and the k-mesh misses the band's extremum. It means that there is little or no barrier, and that the other is about the gap.", "The joined cell has rearranged, moving an atom of Cd in CdSe by 2.7 Å, and another search could end elsewhere."]}, "run_times": ["structure search with the learned potential PET-MAD and D3 (168 atoms): 323 s on 16 vCPUs (AMD EPYC).", "r²SCAN+rVV10 potentials and edges of a bulk crystal in our DFT code (2 atoms): 6 s on 16 vCPUs (Intel Xeon).", "HSE06 band edges of a bulk crystal in our DFT code (2 atoms): 11 s on 16 vCPUs (Intel Xeon).", "r²SCAN+rVV10 relaxation of a slab in our DFT code, 5 runs (80 to 168 atoms): 101 to 1,642 s each on 16 vCPUs (AMD EPYC, Intel Xeon).", "r²SCAN+rVV10 single point of a slab in our DFT code, 2 runs (168 atoms): 332 to 993 s each on 60 vCPUs (AMD EPYC).", "r²SCAN+rVV10 single point of a slab in our DFT code, 3 runs (80 to 88 atoms): 140 to 265 s each on 16 vCPUs (AMD EPYC, Intel Xeon)."]}